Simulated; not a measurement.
{"formula": "Cu2CrS4", "space_group": "I-42m", "property": "quasiparticle band gap", "method": {"name": "G₀W₀ from r²SCAN with the DFT code's correction for the incomplete basis, without phonons or spin–orbit coupling, but for the values that name the coupling", "program": "The DFT code, with the basis correction from", "known_error": "In our tests on 40 compounds of Cu, G₀W₀ from r²SCAN with the basis correction and the self-energy's diagonal alone missed 26 measured band gaps by 0.3 eV on average (by 14% in the median) and by 0.8 at worst, and was too wide in 6 and too narrow in 20. It lay from 0.19 eV below to 0.78 eV above the 14 measured optical gaps, which excitons can lower, and differed from them by 7% in the median. Spin–orbit coupling was included in those tests."}, "notes": ["For the gap with spin–orbit coupling, each band edge is moved as the coupling moves it in r²SCAN.", "Coordinates of k are in the reciprocal axes of the conventional cell."], "values": {"band_gap_eV": 0.97, "gap_type": "indirect", "valence_top_at": "zone-boundary point k = (0.5, 0.5, 0)", "conduction_bottom_at": "zone-boundary point k = (0, 0, 1)", "least_direct_gap_eV": 1.35, "least_direct_gap_at": "zone-boundary point k = (0.5, 0.5, 0)", "numerical_error_eV": 0.25, "quasiparticle_weight_at_valence_top": 0.69, "quasiparticle_weight_at_conduction_bottom": 0.65, "gap_between_the_same_states_in_r²SCAN_eV": 0.39, "gap_between_the_same_states_with_bare_exchange_eV": 9.5, "band_gap_with_spin_orbit_eV": 0.97, "least_direct_gap_with_spin_orbit_eV": 1.35}, "structure": {"cell": {"a": 5.217, "c": 9.947}, "sites": [["Cu", "4c", 0, 0.5, 0], ["Cr", "2a", 0, 0, 0], ["S", "8i", 0.2299, 0.2299, 0.1286]], "relaxed_in": "r²SCAN+rVV10", "starting_structure": "a guess, made by putting other elements into another crystal's structure, and relaxing or resizing it with learned potentials"}, "ground_state": {"method": "r²SCAN+rVV10", "program": "dft", "energy_above_hull_meV_per_atom": 146, "band_gap_eV": 0.39, "magnetic_order": "none"}, "notes_on_the_results": {"notes": ["G₀W₀ starts from r²SCAN without rVV10, whose gap on this structure is 0.39 eV.", "On 128 k-points, with the screening and the empty bands cut off at 100 eV, G₀W₀'s gap is an unconverged 1.32 eV between the final edge states. Extrapolating the mesh, from 32 and 128 points, changes that by 0.00 eV. The DFT code's own correction for the incomplete basis, taken from two further runs on that finer mesh, one without it and one with it and with the program's own choice of bands and screening cutoff, changes it by −0.36 eV. The numerical error is about ±0.25 eV, mostly from the basis. The basis's share of that error isn't measured for this crystal, but is taken as 40% of the correction, and at least 0.25 eV.", "The compact d levels of Cr and Cu converge very slowly with the basis in GW, so where they form a band edge, the gap rests on the DFT code's correction for that basis, and may be off by a few tenths of an eV. Its accuracy isn't established for Cr, where the error may be larger.", "Spin–orbit coupling changes r²SCAN's gap by under 0.02 eV.", "As is usual, this G₀W₀ takes only the self-energy's diagonal, and linearises the quasiparticle equation. The weights Z are from the runs without the basis correction.", "The DFT code gives the quasiparticle levels and their correction for the basis, and our own scripts extrapolate them in k-points and interpolate them onto a denser mesh of k-points."]}, "run_times": {"this_property": ["G₀W₀@r²SCAN quasiparticle energies with their ground state (7 atoms, 32 k-points, 345 bands, 100 eV screening cutoff): 18 s on 4 vCPUs (Intel Xeon).", "G₀W₀@r²SCAN quasiparticle energies with their ground state (7 atoms, 128 k-points, 345 bands, 100 eV screening cutoff): 53 s on 16 vCPUs (Intel Xeon).", "r²SCAN+rVV10 single point with band energies (7 atoms, 200 k-points, bands at 15 k-points): 8 s on 4 vCPUs (Intel Xeon).", "G₀W₀@r²SCAN quasiparticle energies without the basis correction, with their ground state (7 atoms, 128 k-points, 345 bands, 100 eV screening cutoff): 78 s on 4 vCPUs (Intel Xeon).", "G₀W₀@r²SCAN quasiparticle energies with the basis correction, with their ground state (7 atoms, 128 k-points, 226 bands, 100 eV screening cutoff): 84 s on 4 vCPUs (Intel Xeon).", "r²SCAN single point, 2 runs (7 atoms): 6 s (75 k-points) and 14 s (288 k-points) on 4 vCPUs (AMD EPYC).", "r²SCAN single point with band energies, 2 runs (7 atoms, 200 k-points): 13 s (bands at 8 k-points) and 20 s (bands at 90 k-points) on 4 vCPUs (AMD EPYC).", "r²SCAN+SOC single point with band energies (7 atoms, 5×5×5 k-mesh, with a search for the band edges over many further k-points): 12 s on 16 vCPUs (Intel Xeon).", "Together these used 33 vCPU-minutes."]}}